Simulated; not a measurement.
{"material": "Pnma MoO₃(100) on F-43m GaSb(110)", "family": "junctions of semiconductors and insulators", "design": {"substrate": "GaSb", "film": "MoO3", "fit": 1}, "method": "One abrupt interface between two stoichiometric slabs in vacuum, at 0 K, with the film strained to the substrate. Indices are on the axes of each space group's standard setting. Each crystal was relaxed beforehand in r²SCAN+rVV10 in VASP. The learned potential PET-MAD ranked its faces and endings, and with D3 chose the arrangement, and but for magnetic metals and some other magnets set the film's thinning and inner displacements and each slab's far face, which DFT holds as they are. r²SCAN+rVV10 in our DFT code (PAW, 480 eV, dipole correction) relaxed up to 6 Å on each side of the interface, and the same atoms of each slab alone, for up to three pairs of endings. The values are those of the pair with the highest work of separation less the cost of its two cuts, which is the potential's less what the bare slabs gain in DFT. Band edges are those of the unstrained bulk crystals in HSE06, plus any spin–orbit shift from r²SCAN in VASP, lined up by the atoms' potentials in each slab's middle, and followed to the interface along any field there.", "check_against_measurements": {"summary": "The valence offsets were compared with published measurements on 103 pairs, whatever face was measured, and the conduction offsets on 40, many of them derived from measured gaps. They were 0.91 and 0.93 eV off (root mean square). Half of the valence offsets were within 0.38 eV, but 19 missed by over 1 eV, and the worst by 3.9 eV. Sorted afterwards, those with a face that is said to be made neutral by a partly filled plane, or with a warning of a field, did no better than predicting no change, and those with a gap of over 6 eV were about 1.2 eV off. The work and the dipole are unchecked. About a fifth of the library was added after this comparison: most of its magnets, ordered alloys and semimetals, every crystal of over 24 atoms, and those with Pr, Nd or a noble gas.", "properties": {"valence offset": {"bar": "missed, with a mean error in a change of 0.92 eV, against a bar of 0.35 and 1.76 for predicting no change", "least_change_taken_as_resolved": "0.95 eV"}, "conduction offset": {"bar": "missed, with a mean error in a change of 0.70 eV, against a bar of 0.35 and 1.42 for predicting no change", "least_change_taken_as_resolved": "0.95 eV"}}}, "known_limit": "Our DFT code often warns that a k-mesh, which is shifted off Γ, lacks the crystal's symmetry. For 107 bulk crystals with that warning, the HSE06 gaps were within 0.1 eV of VASP's. Its effect on the slabs is untested.", "warnings": ["Nothing tests how far the two crystals would react in time, or whether this interface could be grown. Other faces, endings or oxygen contents can give very different values."], "caution": "Some of these results are doubtful; see the notes after them.", "substrate": {"formula": "GaSb", "space_group": "F-43m", "lattice_lengths_A": [6.11, 6.11, 6.11], "face": "(110)", "cells_in_the_ending": 1, "outer_planes_before_relaxing": "GaSb, GaSb at 2.2 Å", "on_the_relaxed_bare_face": "each element's outermost atom lies at a depth of 0.0 Å for Sb and 0.8 Å for Ga", "hse06_gap_eV": 0.61, "r2scan_rvv10_gap_without_spin_orbit_coupling_eV": 0.49, "spin_orbit_coupling_included": true, "bare_ionisation_energy_eV": 4.57, "bare_electron_affinity_eV": 3.95}, "film": {"formula": "MoO3", "space_group": "Pnma", "lattice_lengths_A": [13.616, 3.687, 3.901], "face": "(100)", "cells_in_the_ending": 1, "outer_planes_before_relaxing": "O, MoO at 1.8 Å, O at 2.2 Å", "on_the_relaxed_bare_face": "each element's outermost atom lies at a depth of 0.0 Å for O and 1.6 Å for Mo", "note": "The lattice lengths are the unstrained crystal's, and the bare levels the strained film's.", "hse06_gap_eV": 3.2, "r2scan_rvv10_gap_without_spin_orbit_coupling_eV": 2.25, "spin_orbit_coupling_included": true, "bare_ionisation_energy_eV": 9.58, "bare_electron_affinity_eV": 6.38}, "fit": "6 cells of MoO₃(100) on 3 of GaSb(110), with [001] along [1-1-2], in 79.2 Å² and 210 atoms; the film is strained by −4.1% and −4.3% in the plane and +5.4% along its normal", "values": {"valence_offset_eV": -2.17, "conduction_offset_eV": 0.42, "work_of_separation_J_per_m2": 0.62, "shortest_distance_across_A": 1.84, "interface_dipole_eV": 2.84, "alignment": "straddling (type I), with the lower conduction edge in GaSb and the higher valence edge in GaSb"}, "standard_errors": {}, "definitions": {"valence_offset_eV": "The film's valence edge less the substrate's.", "conduction_offset_eV": "The film's conduction edge less the substrate's.", "work_of_separation_J_per_m2": "The energy to part the interface into two relaxed slabs, with the film still strained.", "shortest_distance_across_A": "The shortest distance between an atom of the substrate and one of the film.", "interface_dipole_eV": "How far joining raises the film's levels against the substrate's, from where a common vacuum level puts them."}, "search": ["the learned potential PET-MAD, with D3's dispersion, relaxed 32 placings, and has a work of separation of 0.55 J/m² for this one", "GaSb ends, before relaxing and in one cell of its face, in GaSb, GaSb at 2.2 Å", "MoO₃ ends, before relaxing and in one cell of its face, in O, MoO at 1.8 Å, O at 2.2 Å"], "other_endings": [], "bonding": "shortest distance across 1.84 Å (O–Ga, the film's atom first); contacts within 1.17 times their covalent radii and 0.7 Å of both atoms' shortest: O–Ga 3.8 per nm² at 1.84–1.92 Å, O–Sb 2.5 per nm² at 1.98–2.02 Å", "structure": {"cell_A": [[4.32, 6.11, 0.0], [-8.64, 6.11, 0.0], [0.0, 0.0, 60.48]], "symbols": "Ga Sb Ga Sb Ga Sb Ga Sb Ga Sb Ga Sb Ga Sb Ga Sb Ga Sb Ga Sb Ga Sb Ga Sb Ga Sb Ga Sb Ga Sb Ga Sb Ga Sb Ga Sb Ga Sb Ga Sb Ga Sb Ga Sb Ga Sb Ga Sb Ga Sb Ga Sb Ga Sb Ga Sb Ga Sb Ga Sb Ga Sb Ga Sb Ga Sb O Mo O O O O Mo O O Mo O O O O Mo O O Mo O O O O Mo O O Mo O O O O Mo O O Mo O O O O Mo O O Mo O O O O Mo O O Mo O O O O Mo O O Mo O O O O Mo O O Mo O O O O Mo O O Mo O O O O Mo O O Mo O O O O Mo O O Mo O O O O Mo O O Mo O O O O Mo O O Mo O O O O Mo O O Mo O O O O Mo O O Mo O O O O Mo O O Mo O O O O Mo O O Mo O O O O Mo O", "substrate_atoms": 66, "positions_from_the_learned_potential_A": [[-0.01, 6.57, 8.68], [-2.17, 7.85, 7.9], [-2.16, 9.14, 10.23], [-4.32, 4.57, 10.36], [-4.32, 6.12, 12.51], [-2.16, 7.66, 12.47], [-2.16, 9.16, 14.65], [-4.32, 10.69, 14.65], [-4.32, 6.11, 16.81], [-2.16, 7.64, 16.81], [-2.16, 9.16, 18.97], [-4.32, 10.69, 18.97], [-4.32, 6.11, 21.13], [-2.16, 7.64, 21.13], [-2.16, 9.16, 23.29], [-4.32, 10.69, 23.29], [-4.31, 6.11, 25.47], [-2.14, 7.65, 25.48], [-2.13, 9.18, 27.66], [-4.39, 10.54, 27.55], [-4.29, 6.18, 29.74], [-2.1, 7.7, 29.85], [-4.33, 6.57, 8.68], [-6.49, 7.85, 7.9], [-6.48, 9.14, 10.23], [-4.32, 10.68, 10.36], [0.0, 0.01, 12.51], [-6.48, 7.66, 12.47], [-6.48, 9.16, 14.65], [0.0, 4.58, 14.65], [0.0, 0.0, 16.81], [-6.48, 7.64, 16.81], [2.16, 3.05, 18.97], [0.0, 4.58, 18.97], [0.0, 0.0, 21.13], [-6.48, 7.64, 21.13], [-6.48, 9.16, 23.29], [0.0, 4.58, 23.29], [4.29, 6.06, 25.45], [-6.52, 7.59, 25.43], [2.05, 3.0, 27.59], [-0.0, 4.66, 27.69], [3.88, 5.93, 29.65], [-6.7, 7.24, 29.48], [-0.01, 0.46, 8.68], [-2.17, 1.74, 7.9], [-2.16, 3.03, 10.23], [0.0, 4.57, 10.36], [0.0, 6.12, 12.51], [-2.16, 1.55, 12.47], [-2.16, 3.05, 14.65], [-4.32, 4.58, 14.65], [0.0, 6.11, 16.81], [2.16, 7.64, 16.81], [-2.16, 3.05, 18.97], [-4.32, 4.58, 18.97], [0.0, 6.11, 21.13], [2.16, 7.64, 21.13], [-2.16, 3.05, 23.29], [-4.32, 4.58, 23.29], [0.02, 6.11, 25.47], [-2.15, 1.53, 25.41], [-2.07, 3.01, 27.56], [-4.25, 4.56, 27.63], [0.26, 6.44, 29.71], [-2.01, 1.88, 29.85], [-2.79, 4.82, 52.58], [-2.75, 4.88, 50.92], [-1.74, 6.3, 50.6], [-4.32, 5.71, 50.28], [-0.68, 7.81, 48.27], [-3.25, 7.22, 47.95], [-2.25, 8.63, 47.63], [-2.2, 8.7, 45.96], [-1.84, 6.15, 45.27], [-1.88, 6.08, 43.6], [-0.7, 7.7, 43.3], [-3.17, 7.3, 42.97], [-1.76, 6.25, 41.08], [-4.24, 5.85, 40.74], [-3.05, 7.46, 40.44], [-3.08, 7.39, 38.77], [-2.72, 4.83, 38.1], [-2.7, 4.89, 36.45], [-1.62, 6.3, 36.13], [-4.18, 5.85, 35.64], [-0.6, 7.75, 33.67], [-3.15, 7.29, 33.12], [-2.1, 8.83, 33.28], [-1.94, 8.98, 31.45], [-0.63, 7.87, 52.58], [-0.59, 7.94, 50.92], [-3.9, 3.25, 50.6], [-2.16, 8.76, 50.28], [-2.84, 4.75, 48.27], [-5.41, 4.17, 47.95], [-4.41, 5.58, 47.63], [-4.36, 5.64, 45.96], [-4.0, 3.1, 45.27], [-4.04, 3.03, 43.6], [-2.86, 4.65, 43.3], [-5.34, 4.24, 42.97], [-3.92, 3.19, 41.08], [-2.08, 8.91, 40.74], [-5.21, 4.41, 40.44], [-5.24, 4.34, 38.77], [-0.56, 7.89, 38.1], [-0.54, 7.94, 36.44], [-3.94, 3.34, 36.13], [-2.11, 8.77, 35.6], [-2.76, 4.76, 33.77], [-5.36, 4.27, 33.54], [-4.28, 5.74, 33.25], [-4.38, 5.5, 31.48], [-5.67, 6.86, 52.58], [-5.63, 6.92, 50.92], [-4.62, 8.34, 50.6], [-7.2, 7.75, 50.28], [-3.56, 9.84, 48.27], [-6.13, 9.26, 47.95], [-5.13, 10.67, 47.63], [-5.08, 10.73, 45.96], [-4.72, 8.19, 45.27], [-4.76, 8.12, 43.6], [-3.58, 9.74, 43.3], [-6.06, 9.34, 42.97], [-4.64, 8.28, 41.08], [-7.12, 7.89, 40.74], [-5.93, 9.5, 40.44], [-5.96, 9.43, 38.77], [-5.6, 6.87, 38.1], [-5.58, 6.93, 36.44], [-4.56, 8.38, 36.14], [-7.1, 7.81, 35.77], [-3.61, 9.89, 33.68], [-6.12, 9.57, 33.27], [-4.88, 11.0, 32.93], [-5.02, 10.87, 31.14], [-3.51, 9.91, 52.58], [-3.47, 9.97, 50.92], [-6.78, 5.28, 50.6], [-5.04, 10.8, 50.28], [-5.72, 6.79, 48.27], [-8.29, 6.2, 47.95], [-7.29, 7.62, 47.63], [-7.24, 7.68, 45.96], [-6.88, 5.14, 45.27], [-6.92, 5.07, 43.6], [-5.74, 6.69, 43.3], [-8.22, 6.28, 42.97], [-6.8, 5.23, 41.08], [-4.96, 10.94, 40.74], [-8.09, 6.44, 40.44], [-8.12, 6.37, 38.77], [-3.44, 9.92, 38.1], [-3.42, 9.97, 36.44], [-6.66, 5.27, 36.1], [-4.92, 10.88, 35.8], [-5.65, 6.95, 33.74], [-8.01, 6.31, 32.8], [-7.03, 7.97, 33.04], [-6.81, 8.2, 31.25], [0.09, 2.78, 52.58], [0.13, 2.84, 50.92], [1.14, 4.26, 50.6], [-1.44, 3.67, 50.28], [2.2, 5.77, 48.27], [-0.37, 5.18, 47.95], [0.63, 6.6, 47.63], [0.68, 6.66, 45.96], [1.04, 4.12, 45.27], [1.0, 4.05, 43.6], [2.18, 5.67, 43.3], [-0.29, 5.26, 42.97], [1.12, 4.21, 41.08], [-1.36, 3.81, 40.74], [-0.17, 5.42, 40.44], [-0.2, 5.35, 38.77], [0.16, 2.8, 38.1], [0.2, 2.85, 36.45], [1.18, 4.32, 36.1], [-1.42, 3.65, 35.83], [2.48, 5.99, 33.75], [-0.17, 5.08, 33.84], [0.7, 6.5, 33.32], [0.55, 6.13, 31.6], [2.25, 5.84, 52.58], [2.29, 5.9, 50.92], [-1.02, 1.21, 50.6], [0.72, 6.73, 50.28], [0.04, 2.72, 48.27], [-2.53, 2.13, 47.95], [-1.53, 3.54, 47.63], [-1.48, 3.61, 45.96], [-1.12, 1.06, 45.27], [-1.16, 0.99, 43.6], [0.02, 2.61, 43.3], [-2.45, 2.21, 42.97], [-1.04, 1.16, 41.08], [0.8, 6.87, 40.74], [-2.33, 2.37, 40.44], [-2.36, 2.3, 38.77], [2.32, 5.85, 38.1], [2.37, 5.9, 36.45], [-0.91, 1.22, 36.16], [0.87, 6.88, 35.68], [0.02, 2.55, 33.73], [-2.54, 2.17, 32.91], [-1.47, 3.58, 33.14], [-1.2, 4.04, 31.53]], "relaxed_positions_A": [[-0.01, 6.57, 8.68], [-2.17, 7.85, 7.9], [-2.16, 9.14, 10.23], [-4.32, 4.57, 10.36], [-4.32, 6.12, 12.51], [-2.16, 7.66, 12.47], [-2.16, 9.16, 14.65], [-4.32, 10.69, 14.65], [-4.32, 6.11, 16.81], [-2.16, 7.64, 16.81], [-2.16, 9.16, 18.97], [-4.32, 10.69, 18.97], [-4.32, 6.11, 21.13], [-2.16, 7.64, 21.13], [-2.16, 9.16, 23.29], [-4.32, 10.69, 23.29], [-4.31, 6.13, 25.45], [-2.13, 7.65, 25.47], [-2.13, 9.25, 27.59], [-4.41, 10.57, 27.57], [-4.31, 6.2, 29.69], [-2.11, 7.7, 29.72], [-4.33, 6.57, 8.68], [-6.49, 7.85, 7.9], [-6.48, 9.14, 10.23], [-4.32, 10.68, 10.36], [0.0, 0.01, 12.51], [-6.48, 7.66, 12.47], [-6.48, 9.16, 14.65], [0.0, 4.58, 14.65], [0.0, 0.0, 16.81], [-6.48, 7.64, 16.81], [2.16, 3.05, 18.97], [0.0, 4.58, 18.97], [0.0, 0.0, 21.13], [-6.48, 7.64, 21.13], [-6.48, 9.16, 23.29], [0.0, 4.58, 23.29], [4.29, 6.07, 25.46], [-6.52, 7.6, 25.45], [2.05, 2.97, 27.62], [0.01, 4.66, 27.67], [3.85, 5.93, 29.7], [-6.73, 7.23, 29.57], [-0.01, 0.46, 8.68], [-2.17, 1.74, 7.9], [-2.16, 3.03, 10.23], [0.0, 4.57, 10.36], [0.0, 6.12, 12.51], [-2.16, 1.55, 12.47], [-2.16, 3.05, 14.65], [-4.32, 4.58, 14.65], [0.0, 6.11, 16.81], [2.16, 7.64, 16.81], [-2.16, 3.05, 18.97], [-4.32, 4.58, 18.97], [0.0, 6.11, 21.13], [2.16, 7.64, 21.13], [-2.16, 3.05, 23.29], [-4.32, 4.58, 23.29], [0.03, 6.11, 25.47], [-2.14, 1.54, 25.41], [-2.06, 3.02, 27.55], [-4.23, 4.58, 27.59], [0.26, 6.49, 29.63], [-2.01, 1.92, 29.88], [-2.87, 4.72, 52.37], [-2.83, 4.78, 50.7], [-1.82, 6.2, 50.39], [-4.4, 5.61, 50.06], [-0.76, 7.71, 48.05], [-3.33, 7.12, 47.73], [-2.33, 8.54, 47.41], [-2.29, 8.6, 45.74], [-1.92, 6.05, 45.05], [-1.96, 5.98, 43.38], [-0.79, 7.6, 43.08], [-3.26, 7.2, 42.75], [-1.85, 6.15, 40.86], [-4.32, 5.75, 40.52], [-3.13, 7.36, 40.23], [-3.17, 7.29, 38.56], [-2.81, 4.73, 37.89], [-2.84, 4.71, 36.22], [-1.65, 6.22, 35.96], [-4.17, 5.9, 35.49], [-0.7, 7.75, 33.76], [-3.13, 7.25, 32.82], [-2.08, 8.81, 33.1], [-1.86, 8.97, 31.27], [-0.71, 7.77, 52.37], [-0.67, 7.84, 50.7], [-3.98, 3.15, 50.39], [-2.24, 8.67, 50.06], [-2.92, 4.65, 48.05], [-5.49, 4.07, 47.73], [-4.49, 5.48, 47.41], [-4.45, 5.54, 45.74], [-4.08, 3.0, 45.05], [-4.12, 2.93, 43.38], [-2.95, 4.55, 43.08], [-5.42, 4.14, 42.75], [-4.01, 3.09, 40.86], [-2.16, 8.81, 40.52], [-5.29, 4.31, 40.23], [-5.33, 4.24, 38.56], [-0.65, 7.79, 37.89], [-0.68, 7.77, 36.22], [-4.01, 3.3, 35.93], [-2.17, 8.75, 35.45], [-2.79, 4.8, 33.79], [-5.35, 4.24, 33.35], [-4.24, 5.72, 33.1], [-4.33, 5.39, 31.34], [-5.75, 6.76, 52.37], [-5.71, 6.82, 50.7], [-4.7, 8.24, 50.39], [-7.28, 7.65, 50.06], [-3.64, 9.74, 48.05], [-6.21, 9.16, 47.73], [-5.21, 10.57, 47.41], [-5.17, 10.63, 45.74], [-4.8, 8.09, 45.05], [-4.84, 8.02, 43.38], [-3.67, 9.64, 43.08], [-6.14, 9.24, 42.75], [-4.73, 8.18, 40.86], [-7.2, 7.79, 40.52], [-6.01, 9.4, 40.23], [-6.05, 9.33, 38.56], [-5.69, 6.77, 37.89], [-5.71, 6.74, 36.21], [-4.69, 8.37, 35.97], [-7.11, 7.78, 35.41], [-3.58, 9.78, 33.59], [-6.14, 9.51, 33.27], [-4.94, 10.91, 32.98], [-5.06, 10.86, 31.18], [-3.59, 9.81, 52.37], [-3.55, 9.87, 50.7], [-6.86, 5.18, 50.39], [-5.12, 10.7, 50.06], [-5.8, 6.69, 48.05], [-8.37, 6.1, 47.73], [-7.37, 7.52, 47.41], [-7.33, 7.58, 45.74], [-6.96, 5.04, 45.05], [-7.0, 4.97, 43.38], [-5.83, 6.59, 43.08], [-8.3, 6.18, 42.75], [-6.89, 5.13, 40.86], [-5.04, 10.84, 40.52], [-8.17, 6.34, 40.23], [-8.21, 6.27, 38.56], [-3.53, 9.82, 37.89], [-3.56, 9.79, 36.22], [-6.69, 5.21, 35.92], [-4.89, 10.92, 35.49], [-5.58, 6.89, 33.66], [-8.0, 6.25, 32.86], [-7.08, 7.88, 33.13], [-6.88, 8.16, 31.32], [0.01, 2.68, 52.37], [0.05, 2.74, 50.7], [1.06, 4.16, 50.39], [-1.52, 3.57, 50.06], [2.12, 5.67, 48.05], [-0.45, 5.08, 47.73], [0.55, 6.5, 47.41], [0.59, 6.56, 45.74], [0.96, 4.02, 45.05], [0.92, 3.95, 43.38], [2.09, 5.57, 43.08], [-0.38, 5.16, 42.75], [1.04, 4.11, 40.86], [-1.44, 3.71, 40.52], [-0.25, 5.32, 40.23], [-0.29, 5.25, 38.56], [0.07, 2.7, 37.89], [0.07, 2.67, 36.22], [1.19, 4.23, 35.92], [-1.4, 3.65, 35.59], [2.44, 5.96, 33.68], [-0.16, 5.17, 33.68], [0.8, 6.77, 33.22], [0.52, 6.33, 31.53], [2.17, 5.74, 52.37], [2.21, 5.8, 50.7], [-1.1, 1.11, 50.39], [0.64, 6.63, 50.06], [-0.04, 2.62, 48.05], [-2.61, 2.03, 47.73], [-1.61, 3.44, 47.41], [-1.57, 3.51, 45.74], [-1.2, 0.96, 45.05], [-1.24, 0.89, 43.38], [-0.07, 2.51, 43.08], [-2.54, 2.11, 42.75], [-1.13, 1.06, 40.86], [0.72, 6.77, 40.52], [-2.41, 2.27, 40.23], [-2.45, 2.2, 38.56], [2.23, 5.75, 37.89], [2.25, 5.73, 36.22], [-0.93, 1.14, 36.0], [0.89, 6.89, 35.51], [-0.02, 2.55, 33.68], [-2.56, 2.26, 32.96], [-1.32, 3.81, 33.13], [-1.16, 4.15, 31.48]], "largest_force_eV_per_A": 0.146}, "notes_on_the_results": {"warnings": ["The joined cell has next to no gap in r²SCAN, so the offsets depend on how the states there are filled."]}, "run_times": ["structure search with the learned potential PET-MAD and D3 (210 atoms): 699 s on 16 vCPUs (AMD EPYC).", "r²SCAN+rVV10 potentials and edges of a bulk crystal in our DFT code, 2 runs (2 to 16 atoms): 4 to 6 s each on 16 vCPUs (AMD EPYC).", "HSE06 band edges of a bulk crystal in our DFT code, 2 runs (2 to 16 atoms): 8 to 13 s each on 16 vCPUs (AMD EPYC, Intel Xeon).", "r²SCAN+rVV10 relaxation of a slab in our DFT code, 4 runs (66 to 210 atoms): 92 to 2,391 s each on 16 vCPUs (AMD EPYC).", "r²SCAN+rVV10 single point of a slab in our DFT code, 3 runs (66 to 210 atoms): 53 to 604 s each on 16 vCPUs (AMD EPYC)."]}